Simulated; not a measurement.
{"formula": "Ra2CdMoO6", "space_group": "Fm-3m", "property": "effective masses", "method": {"name": "r²SCAN without spin–orbit coupling or phonons, as the bare bands' conductivity masses, averaged over each edge's carriers at 300 K", "program": "The DFT code and BoltzTraP2 26.3.1", "known_error": "In our tests against HSE06 with spin–orbit coupling, r²SCAN's mean masses were 8% off for the electrons of 12 semiconductors and 13% off for the holes of nine, which were mostly too light."}, "notes": ["The distance to the next band is the least at one k-point, among the states within 0.1 eV of the edge.", "Spin–orbit coupling on its heavy atoms can change the masses markedly.", "Coordinates of k are in the reciprocal axes of the conventional cell.", "The remaining notes are on the crystal's structure and ground state.", "Nearly all the compounds of Ra from which the hull is built are copies of like elements' compounds, so a missing competing phase is likelier than usual.", "The gap in r²SCAN is typically 20 to 30% too narrow, by our tests."], "structure": {"cell": {"a": 8.444}, "sites": [["Ra", "8c", 0.25, 0.25, 0.25], ["Cd", "4a", 0, 0, 0], ["Mo", "4b", 0.5, 0.5, 0.5], ["O", "24e", 0.272, 0, 0]], "relaxed_in": "r²SCAN", "starting_structure": "a guess, made by putting other elements into another crystal's structure, with its cell estimated from like compounds, by learned potentials and a fit to DFT's volumes"}, "values": {"electron_mass_mₑ": 1.9, "electron_density_of_states_mass_mₑ": 3.8, "effective_density_of_conduction_states_at_300_K_per_cm3": 1.9e+20, "conduction_bottom_at": "X", "distance_to_the_next_conduction_band_eV": 0.49, "hole_mass_mₑ": 0.96, "hole_density_of_states_mass_mₑ": 8.6, "effective_density_of_valence_states_at_300_K_per_cm3": 6.3e+20, "valence_top_at": "near k = (0.45, 0.45, 0.04)", "distance_to_the_next_valence_band_eV": 0.0}, "ground_state": {"method": "r²SCAN", "program": "dft", "energy_above_hull_meV_per_atom": 0, "magnetic_order": "none"}, "run_times": {"this_property": ["r²SCAN single point with band energies, 4 runs (10 atoms, 4×4×4 k-mesh): from 3 s (bands at 1 k-point) to 25 s (bands at 124 k-points) on 4 vCPUs, summing to 47 s.", "r²SCAN single point with band energies, 3 runs (10 atoms, 4×4×4 k-mesh): from 7 s (bands at 246 k-points) to 17 s (bands at 320 k-points) on 16 vCPUs, summing to 31 s.", "BoltzTraP2, band interpolation and Boltzmann transport (10 atoms, 9 bands, 487 irreducible k-points): 26 s on 4 vCPUs (Intel Xeon).", "Together these used 13 vCPU-minutes."]}}